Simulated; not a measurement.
{"film": "amorphous In–Zn oxide (In:Zn = 2:1)", "defect": "a doubly ionised oxygen vacancy", "series": "Oxygen vacancies in whole cells of amorphous In–Ga–Zn oxides, from film to film", "method": "Plane-wave PAW DFT in our DFT code, at the one k-point (¼, ¼, ¼) and at the film's own fixed lattice. r²SCAN found the structures, with the middle of a smooth cutoff at 330 eV in the searches and then at 540 eV. HSE06, DD-PBE0 and HISS are single points at those structures, at 510 eV. DD-PBE0 has 1/ε∞ = 0.246 of exact exchange, by the film's calculated ε∞, and HISS is a double range-separated hybrid. An even number of electrons was relaxed without spin, and then tested for a lower magnetic state in r²SCAN, but not in the hybrids. \"HSE06, relaxed\" has each structure converged again in HSE06. The search alone was at the k-point (½, ½, ½). A site is named by the metals about its O in the perfect film. A vacancy's site is the O's place that is left over when all O are matched to those by the least movement. The vacancy was relaxed at every O, and again with each near O halfway into it. Further starts came from a learned potential, which relaxed nine hard shakes at every O, and annealed the 16 lowest sites for 16 ps at up to 900 K. The neutral vacancy was relaxed at every O and about the lowest ionised forms, with metals drawn together, but had no anneal of its own, which may raise the level. A neutral form counts only if it keeps its electrons, though one that gives them to the conduction band may lie lower. A minimum or a hop wasn't kept if its atoms that move over 0.5 Å (16 or more, for a neutral form) form a chain across the cell, and so join their own images. A glass can relax for good when it's disturbed. So at low or limiting minima the defect was undone and the film relaxed, and any gain of over 0.05 eV was added back there, and at each minimum that is nearer to that film than to the first. That test can miss a gain, so a low site may still owe some of its depth to one. It can also find a gain that a form hadn't taken, which puts that form too high. A vacancy's O was put back in its own place and in other holes, 24 of them for the lowest sites. Hops between those minima were then tried in rounds, the likeliest to carry the flow first, by nudged elastic bands, and each saddle was converged and relaxed down both sides. It gets the lesser of their gains, and lies no lower than either. A converged elastic band also joins its own ends, at its top, and a low one that failed to was run longer, with twice the images. A band can step over a narrow saddle or a gain, or pass through a minimum or a hop that spans the cell, and so may join its ends too low. A minimum's chain across the cell was counted from the first film. But once the search had ended, up to two refused minima of charge +2 were tested further, if they lay over 0.05 eV under the lowest and had no chain as counted from a film that had relaxed for good. Each was kept if it stayed that low after more tests for a gain, and also after allowing for its change against plain vacancies in a cell four times as large. A gain that those tests found was also added back at any kept minimum that is nearer to its film than to every earlier one. The long-range barrier is the top of the lowest way that was found from a site to its own periodic image, over the cell's lowest site, without the zero-point energy. The diffusivity D is that of one defect in equilibrium on the whole periodic network, as the mean of three axes. The search aims at the lowest way in any direction, so D is often that of one channel, which repeats from cell to cell. Rates are from harmonic transition-state theory with quantum modes and no thermal expansion, times Skodje and Truhlar's tunnelling factor for a parabolic barrier. A prefactor is one saddle's rate divided by exp(−barrier/kT), so it includes the zero-point energy, which the barrier leaves out. Every method's rate has r²SCAN's prefactor, in which any other mode within 15 cm⁻¹ of zero counts as 15. The modes are the whole cell's, at the search's settings. A site's share of the time includes its vibrations' free energy, and a rate from the lowest site counts only for that site's share. Only the sites and saddles that matter most were converged at 540 eV, and have their own hybrids and modes. The rest keep the search's energies, moved as those moved on average, though a hybrid can reorder them by a few tenths of an eV. A linear fit of ours, of the hybrids' energies to interatomic distances, then picked any further minima of charge +2 that a hybrid might put under the lowest, and up to three of those were converged too. One was passed over if it lay in another relaxed film, or if its own or a neighbour's undoing showed a gain in r²SCAN, or by that fit one of over half its depth in a hybrid. No value is the fit's. It also picked saddles to converge, where their assumed heights made a hybrid's way across seem too low or too high. A step's free energy is never taken as lower than that of either end. Where unconverged minima more than halved D in that way, the weightiest were converged too. A missed hop would make D too low, and a missed deeper site too high. A real film also has rarer and deeper sites than one cell, and other defects that trap, so fewer defects should move more slowly there. A formation energy has the Fermi level at the same method's conduction edge, with the atoms at rest, counts O from ½O₂ and H from ½H₂, and has Kumagai and Oba's correction for a charge's images, as the mean over the cell's converged structures at that charge. The level is the Fermi level at which the lowest forms that were found at the two charges tie, wherever they lie in the cell. It's counted from that edge, so one in the gap is negative. D is the vacancy's, as the net flow of O that it carries, and not a tracer's. D at the edge is for the Fermi level at the conduction edge, if the ionised vacancy freely becomes the cell's lowest neutral one, which is assumed not to move. That one's hops would raise it, and a lower neutral form would lower it. It leaves out the charge +1, and the change in vibrations between those two. In, Ga and Zn count as bonded to O within 2.65, 2.35 and 2.5 Å, and to H within 2.45, 2.2 and 2.25. A bond to O is broken or made if it passes that by 0.15 Å on both sides.", "film's_making": "The film is modelled by 8 cubic, periodic and stoichiometric cells of 168 atoms, with no surface and no hydrogen of their own. A learned potential cooled each from a melt, at 30 K/ps from 1,900 to 700 K, at no pressure. Most compositions were cooled more slowly, but those like this one then tend to crystallise. r²SCAN relaxed the cells to zero pressure, though a cube keeps a shear stress of about 1 GPa, and aged them: it put a vacancy (neutral, and +2) or a proton at each O, or a hydride beside each metal atom, relaxed, undid that and relaxed again, and kept any form that was over 0.04 eV lower with no O–O or metal–metal bond. A wider search can still find lower ones. A sputtered or ALD film isn't made so, and its structure may differ.", "known_errors": "An ionised vacancy's change fills much of so small a cell, so one cell's figures are rough. In six cells of different compositions, r²SCAN's search went on with more starts at every O, about 65% more hops and a longer anneal at 1,000 K. That found a lower way across in three, by 0.10 to 0.32 eV, and moved the barrier by 0.13 eV (root mean square; 9%) and D at 300 °C by 0.9 of a decade. In 12 cells the lowest site and the two weightiest saddles were converged again in a cell eight times as large, in r²SCAN at the lower cutoff and with no new search. The heights of 19 saddles moved by 0.27 eV (root mean square; 19% of the mean barrier), and by up to 0.8, while 5 didn't converge. None of those cells was of lowered density. A minimum that is nearer to several relaxed films than to the first takes the greatest of their gains, which may be too much. At the search's own sites every method takes r²SCAN's gain, which the lowest has in about a third of the cells. Some of a site's depth in a hybrid may be a gain of the film's that r²SCAN lacks. The remaining tests were of single hops in such films. At the full cutoff and with opposite finite differences, 12 hops' r²SCAN prefactors moved by 0.08 of a decade (root mean square; 20%), but the harmonic approximation itself wasn't tested. At the same structures, 31 r²SCAN barriers differed in VASP by 0.05 eV (root mean square; 6%). Against the RPA at the same structures, 36 barriers of defects with H were on average 12% lower in r²SCAN, and 7 to 8% in HSE06 and DD-PBE0, while HISS's scattered by 12%. For 24 of bare vacancies, the root mean square difference was 5% in HSE06 and DD-PBE0, 10% in r²SCAN and 14% in HISS.", "lab_check": "We found no measured barrier or rate that is known to be this defect's, so these values are unchecked. Models of films' anneals and transistors' drift that were built on like calculations have missed their tests against measurements.", "cell": {"name": "cell 3", "atoms": "In48 Zn24 O96", "side_Å": 13.03, "film's_density_g/cm³": 6.48, "defects_per_cm³": "5e+20"}, "search": "682 relaxations and 630 tried hops gave 564 minima and 319 saddles that were kept. Of those, 11 sites and 17 tops were converged at 540 eV and kept, which in r²SCAN at 300 °C have 85% of the defect's time and 62% of the resistance. The main ones are given.", "lowest_sites": [{"site": "O 134 (In2Zn)", "film's_change": {"furthest_move": "O by 1.33 Å", "move_over_0.5_Å": "6 O, 3 Zn and 2 In", "bonds_broken": "3 In–O and 3 Zn–O", "bonds_made": "4 In–O and 3 Zn–O"}, "over_the_lowest_eV": {"r²SCAN": 0.0, "HSE06": 0.11, "DD-PBE0": 0.1, "HISS": 0.36, "HSE06, relaxed": 0.13}, "share_of_the_defect's_time_in_r²SCAN": {"100 °C": "35%", "400 °C": "15%"}, "notes": ["Here or in a minimum beside it the film itself has relaxed for good, for which 0.14 eV, from the search, was added to every method's energy."]}, {"site": "O 121 (In3Zn)", "film's_change": {"furthest_move": "In by 1.12 Å", "move_over_0.5_Å": "4 In, 9 O and 3 Zn", "bonds_broken": "9 In–O and 2 Zn–O", "bonds_made": "8 In–O and 2 Zn–O"}, "over_the_lowest_eV": {"r²SCAN": 0.03, "HSE06": 0.08, "DD-PBE0": 0.07, "HISS": 0.27, "HSE06, relaxed": 0.12}, "share_of_the_defect's_time_in_r²SCAN": {"100 °C": "7%", "400 °C": "4%"}, "notes": ["Here or in a minimum beside it the film itself has relaxed for good, for which 0.10 eV, from the search, was added to every method's energy."]}, {"site": "O 121 (In3Zn)", "film's_change": {"furthest_move": "O by 1.07 Å", "move_over_0.5_Å": "7 O, 1 Zn and 2 In", "bonds_broken": "7 In–O and 2 Zn–O", "bonds_made": "7 In–O and 1 Zn–O"}, "over_the_lowest_eV": {"r²SCAN": 0.03, "HSE06": 0.0, "DD-PBE0": 0.0, "HISS": 0.14, "HSE06, relaxed": 0.03}, "share_of_the_defect's_time_in_r²SCAN": {"100 °C": "6%", "400 °C": "4%"}, "notes": ["Here or in a minimum beside it the film itself has relaxed for good, for which 0.10 eV, from the search, was added to every method's energy."]}, {"site": "O 134 (In2Zn)", "film's_change": {"furthest_move": "O by 1.33 Å", "move_over_0.5_Å": "6 O, 2 Zn and 2 In", "bonds_broken": "3 In–O and 2 Zn–O", "bonds_made": "4 In–O and 2 Zn–O"}, "over_the_lowest_eV": {"r²SCAN": 0.05, "HSE06": 0.19, "DD-PBE0": 0.17, "HISS": 0.45, "HSE06, relaxed": 0.21}, "share_of_the_defect's_time_in_r²SCAN": {"100 °C": "30%", "400 °C": "25%"}, "notes": ["Here or in a minimum beside it the film itself has relaxed for good, for which 0.14 eV, from the search, was added to every method's energy."]}, {"site": "O 125 (In2Zn)", "film's_change": {"furthest_move": "In by 1.56 Å", "move_over_0.5_Å": "3 In, 12 O and 1 Zn", "bonds_broken": "14 In–O and 2 Zn–O", "bonds_made": "9 In–O and 4 Zn–O"}, "over_the_lowest_eV": {"r²SCAN": 0.18, "HSE06": 0.0, "DD-PBE0": 0.0, "HISS": 0.0, "HSE06, relaxed": 0.0}, "share_of_the_defect's_time_in_r²SCAN": {"100 °C": "0%", "400 °C": "3%"}, "notes": ["The fit picked this site.", "Here or in a minimum beside it the film itself has relaxed for good, for which 0.06 eV, from the search, was added to every method's energy."]}], "lowest_way_across_in_r²SCAN": {"steps": 20, "sites": "O 136 (In2Zn), O 134 (In2Zn), O 160 (In3Zn), O 132 (In3), O 163 (In4), O 121 (In3Zn), O 98 (In3Zn), O 147 (In3Zn), O 103 (In3Zn), O 136 (In2Zn)"}, "limiting_steps": [{"step": "the film rearranges about the defect", "top": "a saddle", "sites": ["In3Zn"], "O_moves_Å": 2.16, "film's_change": {"furthest_move": "O by 2.16 Å", "move_over_0.5_Å": "4 O, 2 Zn and 1 In", "bonds_broken": "2 In–O and 4 Zn–O", "bonds_made": "2 In–O and 3 Zn–O"}, "moving_O's_metals": "In at 2.01 Å (4 O), In at 2.05 Å (5 O), Zn at 2.45 Å (4 O)", "atoms_within_3.5_Å_of_the_moving_O_xyz": "O 0.00 0.00 0.00; In -1.84 0.44 -0.67; In 0.95 0.65 1.69; Zn -1.05 -1.62 1.51; O 0.71 -1.50 2.19; In 0.90 1.33 -2.24; O -1.89 -2.16 -0.09; O -1.00 2.21 -1.63; O 1.48 2.41 0.80; O 1.07 -0.69 -2.73; Zn 1.83 -2.23 -1.79; O -2.23 -0.28 -2.57", "imaginary_wavenumber_cm⁻¹": 123, "over_the_lowest_site_eV": {"HSE06": 1.33, "DD-PBE0": 1.33, "HISS": 1.73, "HSE06, relaxed": 1.32}, "prefactor_from_r²SCAN's_lowest_site_THz": {"100 °C": 1600.0, "200 °C": 1500.0, "300 °C": 1400.0, "400 °C": 1400.0}, "share_of_the_network's_resistance_in_r²SCAN": {"100 °C": "71%", "400 °C": "27%"}}, {"step": "O moves into the vacancy", "top": "a saddle", "sites": ["In3Zn", "In2Zn"], "O_moves_Å": 2.11, "film's_change": {"furthest_move": "O by 2.11 Å", "move_over_0.5_Å": "3 O, 2 In and 2 Zn", "bonds_broken": "2 In–O and 4 Zn–O", "bonds_made": "4 In–O and 2 Zn–O"}, "moving_O's_metals": "In at 2.04 Å (5 O), In at 2.09 Å (5 O)", "imaginary_wavenumber_cm⁻¹": 71, "over_the_lowest_site_eV": {"r²SCAN": 1.2, "HSE06": 1.3, "DD-PBE0": 1.3, "HISS": 1.69, "HSE06, relaxed": 1.31}, "prefactor_from_r²SCAN's_lowest_site_THz": {"100 °C": 89.0, "200 °C": 80.0, "300 °C": 75.0, "400 °C": 72.0}, "share_of_the_network's_resistance_in_r²SCAN": {"100 °C": "12%", "400 °C": "3%"}, "sets_the_barrier_in": ["r²SCAN"], "notes": ["Here or in a minimum beside it the film itself has relaxed for good, for which 0.26 eV, from the search, was added to every method's energy."]}, {"step": "the film rearranges about the defect", "top": "a shallow minimum, from which the path falls with no saddle", "sites": ["In2Zn", "In2Zn"], "O_moves_Å": 0.71, "film's_change": {"furthest_move": "In by 0.78 Å", "move_over_0.5_Å": "2 In, 6 O and 1 Zn", "bonds_broken": "4 In–O and 2 Zn–O", "bonds_made": "3 In–O and 2 Zn–O"}, "moving_O's_metals": "Zn at 1.95 Å (4 O), Zn at 2.01 Å (4 O), Zn at 2.13 Å (4 O), In at 2.15 Å (5 O)", "atoms_within_3.5_Å_of_the_moving_O_xyz": "O 0.00 0.00 0.00; Zn -0.36 1.43 -1.28; Zn -0.76 -0.62 1.76; Zn 1.93 -0.64 0.63; In 0.01 -1.58 -1.45; O 0.97 -1.57 2.05; O 2.13 -1.76 -0.93; O -2.16 -1.38 -1.71; O 1.14 2.68 -1.03; O -0.82 0.68 -3.06; O -0.67 -3.18 -0.23; In 1.74 2.60 0.95; O 3.11 0.89 0.90; O -3.09 1.17 0.90", "over_the_lowest_site_eV": {"r²SCAN": 0.91, "HSE06": 1.03, "DD-PBE0": 1.02, "HISS": 1.37, "HSE06, relaxed": 1.02}, "share_of_the_network's_resistance_in_r²SCAN": {"100 °C": "1%", "400 °C": "8%"}, "notes": ["Here or in a minimum beside it the film itself has relaxed for good, for which 0.26 eV, from the search, was added to every method's energy."]}, {"step": "O moves into the vacancy", "top": "a saddle", "sites": ["In2Zn", "In3Zn"], "O_moves_Å": 1.7, "film's_change": {"furthest_move": "O by 1.70 Å", "move_over_0.5_Å": "3 O", "bonds_broken": "1 Zn–O", "bonds_made": "2 Zn–O"}, "moving_O's_metals": "In at 2.04 Å (5 O), In at 2.06 Å (5 O)", "imaginary_wavenumber_cm⁻¹": 68, "over_the_lowest_site_eV": {"r²SCAN": 1.23, "HISS": 1.41}, "prefactor_from_r²SCAN's_lowest_site_THz": {"100 °C": 4.1, "200 °C": 4.5, "300 °C": 4.8, "400 °C": 5.0}, "share_of_the_network's_resistance_in_r²SCAN": {"100 °C": "0%", "400 °C": "0%"}, "sets_the_barrier_in": ["HSE06", "DD-PBE0", "HSE06, relaxed"]}, {"step": "the film rearranges about the defect", "top": "a saddle", "sites": ["In2Zn2", "In3"], "O_moves_Å": 1.5, "film's_change": {"furthest_move": "O by 1.50 Å", "move_over_0.5_Å": "1 O and 1 Zn", "bonds_broken": "1 In–O and 1 Zn–O", "bonds_made": "1 Zn–O"}, "moving_O's_metals": "In at 2.03 Å (5 O), In at 2.03 Å (5 O), Zn at 2.31 Å (6 O)", "imaginary_wavenumber_cm⁻¹": 73, "over_the_lowest_site_eV": {"r²SCAN": 1.28, "HSE06": 1.16, "DD-PBE0": 1.17, "HISS": 1.3, "HSE06, relaxed": 1.16}, "prefactor_from_r²SCAN's_lowest_site_THz": {"100 °C": 3.0, "200 °C": 3.5, "300 °C": 3.8, "400 °C": 4.0}, "share_of_the_network's_resistance_in_r²SCAN": {"100 °C": "0%", "400 °C": "0%"}, "sets_the_barrier_in": ["HISS"]}], "long-range_barrier_eV": {"r²SCAN": 1.2}, "its_range_across_methods": {"eV": 0.09, "percent_of_their_mean": 8}, "that_barrier_plus_the_lowest_site's_formation_energy_eV": {"r²SCAN": 2.29, "HSE06": 2.38, "DD-PBE0": 2.97, "HISS": 3.32, "HSE06, relaxed": 2.44}, "plainly_relaxed_vacancies_over_the_lowest_site_in_r²SCAN_eV": {"least": 0.24, "median": 1.36}, "level_(+2/0)_between_the_lowest_forms,_from_the_conduction_edge_eV": {"r²SCAN": 0.51, "HSE06": 0.44, "DD-PBE0": 0.15, "HISS": 0.32, "HSE06, relaxed": 0.4}, "diffusivity": {"100 °C": {"log10_of_D_in_cm²/s": {"r²SCAN": -16.0, "HSE06": -17.3, "DD-PBE0": -17.2, "HISS": -19.9, "HSE06, relaxed": -17.0}, "range_in_decades": 4.0, "log10_of_D_at_the_edge": "the same"}, "200 °C": {"log10_of_D_in_cm²/s": {"r²SCAN": -12.7, "HSE06": -13.7, "DD-PBE0": -13.7, "HISS": -16.1, "HSE06, relaxed": -13.5}, "range_in_decades": 3.4, "log10_of_D_at_the_edge": "the same"}, "300 °C": {"log10_of_D_in_cm²/s": {"r²SCAN": -10.7, "HSE06": -11.5, "DD-PBE0": -11.4, "HISS": -13.6, "HSE06, relaxed": -11.2}, "range_in_decades": 2.9, "log10_of_D_at_the_edge": "the same"}, "400 °C": {"log10_of_D_in_cm²/s": {"r²SCAN": -9.4, "HSE06": -10.0, "DD-PBE0": -9.9, "HISS": -11.8, "HSE06, relaxed": -9.7}, "range_in_decades": 2.4, "log10_of_D_at_the_edge": "the same"}}, "Arrhenius_fit_of_D": {"activation_energy_eV": {"r²SCAN": 1.1}, "log10_of_D0_in_cm²/s": {"r²SCAN": -1.1, "HSE06": -0.8, "DD-PBE0": -0.8, "HISS": -1.7, "HSE06, relaxed": -0.5}}, "notes": ["In the search, the defect was undone at 81 minima of charge +2, and gains of up to 0.57 eV were added back at 101 of all 564.", "Of the minima that the fit picked, 2 were converged and kept; 1 was passed over for a likely gain of the film's, which wasn't added back.", "The closing checks raised the way's top by 0.10 eV in r²SCAN, and no other way was tried after that.", "In r²SCAN the level rests on a shallow neutral vacancy, whose electrons the band would probably take in a larger cell."], "run_times": ["rough r²SCAN relaxations of a search, in our DFT code, 288 runs (168 atoms): 48 to 2,074 s each on 4 vCPUs (AMD EPYC, Intel Xeon).", "rough r²SCAN searches for saddles, from guesses or nudged elastic bands, with their descents, in our DFT code, 390 runs (167 atoms): 91 to 4,858 s each on 4 vCPUs (AMD EPYC, Intel Xeon).", "rough r²SCAN nudged elastic bands with twice the images, and their saddles and descents, in our DFT code (167 atoms): 900 s on 8 vCPUs (Intel Xeon).", "rough r²SCAN relaxations of a search, in our DFT code, 22 runs (168 atoms): 65 to 813 s each on 8 vCPUs (AMD EPYC, Intel Xeon).", "r²SCAN relaxation and single point, in our DFT code, 15 runs (167 atoms): 163 to 572 s each on 8 vCPUs (AMD EPYC, Intel Xeon).", "single points in HSE06, DD-PBE0, HISS, with the search for lower states, in our DFT code, 28 runs (167 atoms): 38 to 83 s each on one H100.", "HSE06 relaxation and single point, in our DFT code, 15 runs (167 atoms): 21 to 35 s each on one H100.", "the whole cell's rough r²SCAN force constants, by finite differences, in our DFT code, 24 runs (167 atoms): 131 to 229 s each on one H100.", "r²SCAN saddle search and single point, in our DFT code, 13 runs (167 atoms): 195 to 500 s each on 8 vCPUs (AMD EPYC, Intel Xeon).", "HSE06 saddle search and single point, in our DFT code, 13 runs (167 atoms): 28 to 58 s each on one H100.", "the molecule O₂ in each method, in our DFT code (2 atoms): 246 s on 8 vCPUs (AMD EPYC)."]}